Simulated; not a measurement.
{"material": "amorphous Si₄₀Y₄₀La₂₀ oxynitride with 19% N", "family": "silicate, aluminate and oxynitride glasses", "design": {"Al": 0, "Mg": 0, "Sr": 0, "La": 20, "Y": 40, "Sc": 0, "Ta": 0, "Ti": 0, "nitrogen": 19}, "nominal_atomic_percent": {"Si": 15.67, "Y": 15.67, "La": 7.83, "O": 49.27, "N": 11.56}, "method": "One small cell of this glass, which a learned potential quenched from the melt. r²SCAN in the DFT code relaxed the atoms without spin, in a cell whose volume the potential had set, and HSE06 was run on the result. A gap lies between a cell's highest filled and lowest empty levels at Γ, so tail and defect states count. The formation energy is from the elements' crystals and O₂ and N₂ molecules, with no correction. The quench is many orders of magnitude faster than any real melt's, and the glass has no hydrogen or pores, so a deposited film may be denser or lighter. This composition may crystallise, unmix or lose nitrogen when it is really melted.", "check_against_measurements": "None of these values has been checked against measurements.", "atoms_in_the_cell": {"La": 7, "N": 9, "O": 39, "Si": 12, "Y": 12}, "shows_crystalline_order": false, "formation_energy_ev_per_atom": -3.046, "r2scan_gap_ev": 3.295, "hse06_gap_ev": 4.147, "relaxation": {"converged": true, "steps": 7, "energy_change_ev": -0.15, "largest_force_left_ev_per_angstrom": 0.052}, "structure_from_the_learned_potential": {"cubic_cell_side_angstrom": 10.355, "positions_angstrom": {"La": [[2.728, 2.793, 0.04], [4.204, 1.95, 4.431], [7.711, 9.824, 6.221], [3.958, 9.233, 9.039], [7.79, 2.778, 4.253], [0.658, 7.751, 0.467], [7.634, 8.515, 9.849]], "N": [[9.882, 5.864, 6.79], [1.727, 1.551, 5.62], [6.854, 1.027, 2.69], [9.969, 9.742, 5.887], [6.138, 10.289, 8.405], [7.725, 7.136, 6.999], [4.507, 9.908, 3.496], [9.106, 6.758, 4.128], [6.254, 2.674, 8.351]], "O": [[3.595, 5.665, 0.068], [9.998, 1.217, 3.874], [0.903, 4.872, 4.206], [3.953, 1.492, 7.317], [7.504, 3.277, 1.007], [9.039, 2.657, 9.092], [5.653, 7.343, 8.787], [3.095, 4.635, 8.194], [5.841, 3.924, 3.034], [2.819, 2.084, 2.474], [9.28, 4.096, 2.934], [5.376, 8.296, 6.202], [2.173, 7.075, 5.981], [7.765, 4.691, 8.266], [2.497, 9.706, 7.12], [8.39, 2.464, 6.538], [8.264, 0.29, 0.275], [3.667, 4.055, 5.024], [6.057, 1.245, 5.909], [3.039, 8.386, 0.816], [3.941, 6.844, 3.609], [1.123, 4.865, 9.869], [5.991, 9.053, 1.367], [6.578, 6.697, 3.029], [7.524, 4.97, 5.254], [9.056, 6.446, 9.563], [0.14, 5.97, 1.853], [1.65, 1.46, 8.513], [7.387, 9.031, 3.765], [0.592, 10.044, 1.184], [8.681, 8.103, 1.775], [0.464, 2.542, 0.987], [5.316, 5.724, 6.835], [3.924, 0.71, 0.135], [9.948, 9.045, 8.966], [1.674, 9.739, 3.995], [5.01, 3.295, 0.527], [6.184, 5.537, 0.696], [2.018, 7.155, 8.807]], "Si": [[6.158, 4.077, 1.43], [2.413, 5.648, 9.302], [7.914, 7.55, 3.121], [5.974, 7.158, 7.174], [7.903, 3.018, 7.972], [8.738, 6.006, 8.04], [5.617, 1.32, 7.525], [10.053, 5.519, 3.323], [2.356, 1.019, 7.107], [6.044, 9.907, 2.835], [0.662, 0.313, 4.951], [8.582, 6.129, 5.666]], "Y": [[4.688, 7.069, 1.615], [6.29, 1.372, 0.222], [0.696, 8.178, 7.135], [8.969, 10.327, 2.301], [10.197, 0.857, 9.709], [9.482, 4.242, 0.445], [2.767, 10.22, 1.992], [2.015, 4.996, 6.128], [0.945, 2.842, 3.182], [5.347, 4.834, 8.97], [3.45, 8.486, 4.951], [5.314, 5.469, 4.579]]}}, "structure_relaxed_by_dft": {"cubic_cell_side_angstrom": 10.355, "positions_angstrom": {"La": [[2.713, 2.767, 0.052], [4.285, 1.979, 4.364], [7.679, 9.789, 6.159], [3.957, 9.253, 9.027], [7.805, 2.802, 4.323], [0.663, 7.755, 0.463], [7.629, 8.549, 9.827]], "N": [[9.886, 5.848, 6.788], [1.772, 1.52, 5.591], [6.858, 1.034, 2.738], [9.965, 9.769, 5.934], [6.17, 10.276, 8.391], [7.731, 7.15, 7.005], [4.504, 9.903, 3.482], [9.104, 6.765, 4.129], [6.256, 2.674, 8.378]], "O": [[3.572, 5.677, 0.073], [9.992, 1.237, 3.898], [0.904, 4.885, 4.215], [3.983, 1.447, 7.313], [7.486, 3.305, 1.002], [9.032, 2.674, 9.118], [5.656, 7.333, 8.785], [3.076, 4.64, 8.189], [5.825, 3.945, 3.047], [2.815, 2.084, 2.466], [9.281, 4.101, 2.957], [5.365, 8.216, 6.145], [2.176, 7.05, 5.99], [7.752, 4.714, 8.281], [2.505, 9.67, 7.085], [8.401, 2.527, 6.566], [8.265, 0.296, 0.292], [3.684, 4.07, 5.048], [6.111, 1.28, 5.92], [3.043, 8.406, 0.787], [3.9, 6.835, 3.572], [1.122, 4.823, 9.882], [6.012, 9.093, 1.331], [6.568, 6.715, 3.012], [7.511, 4.997, 5.256], [9.079, 6.463, 9.543], [0.159, 5.961, 1.861], [1.688, 1.392, 8.515], [7.392, 9.027, 3.729], [0.599, 10.055, 1.133], [8.701, 8.104, 1.767], [0.469, 2.558, 1.03], [5.348, 5.685, 6.856], [3.949, 0.703, 0.142], [9.931, 9.056, 8.976], [1.612, 9.721, 3.971], [4.987, 3.28, 0.571], [6.144, 5.543, 0.704], [1.961, 7.13, 8.824]], "Si": [[6.141, 4.088, 1.44], [2.391, 5.632, 9.308], [7.917, 7.544, 3.102], [5.969, 7.134, 7.175], [7.9, 3.052, 8.002], [8.738, 6.01, 8.038], [5.65, 1.322, 7.526], [10.055, 5.528, 3.331], [2.386, 0.986, 7.087], [6.042, 9.914, 2.822], [0.655, 0.308, 4.961], [8.578, 6.143, 5.674]], "Y": [[4.677, 7.097, 1.608], [6.29, 1.378, 0.236], [0.672, 8.158, 7.126], [8.991, 10.32, 2.304], [10.173, 0.824, 9.651], [9.492, 4.216, 0.473], [2.761, 10.216, 1.986], [2.016, 4.981, 6.13], [0.969, 2.852, 3.219], [5.32, 4.826, 8.977], [3.415, 8.485, 4.93], [5.296, 5.51, 4.584]]}}, "run_times": ["a learned potential's quench at 7 K/ps in LAMMPS, 4 melts to a run, 4 runs (401 to 403 atoms): 4,401 to 4,454 s each on 4 vCPUs (AMD EPYC).", "a learned potential's quench of 6 small cells in LAMMPS (79 atoms): 160 s on 4 vCPUs (Intel Xeon).", "r²SCAN relaxation, 6 runs (79 to 82 atoms): 29 to 52 s each on 16 vCPUs (AMD EPYC).", "r²SCAN single point, 6 runs (79 to 82 atoms): 8 to 13 s each on 16 vCPUs (AMD EPYC, Intel Xeon).", "HSE06 single point, 6 runs (79 to 82 atoms): 15 to 26 s each on 16 vCPUs (AMD EPYC)."]}